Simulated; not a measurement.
{"material": "C2/m MgMoO₄(110) on P-4m2 AlGaAs₂(100) [zincblende (110)]", "family": "junctions of semiconductors and insulators", "design": {"substrate": "AlGaAs2", "film": "MgMoO4", "fit": 1}, "method": "One abrupt interface between two stoichiometric slabs in vacuum, at 0 K, with the film strained to the substrate. Indices are on the axes of each space group's standard setting. Each crystal was relaxed beforehand in r²SCAN+rVV10 in VASP. The learned potential PET-MAD ranked its faces and endings, and with D3 chose the arrangement, and but for magnetic metals and some other magnets set the film's thinning and inner displacements and each slab's far face, which DFT holds as they are. r²SCAN+rVV10 in our DFT code (PAW, 480 eV, dipole correction) relaxed up to 6 Å on each side of the interface, and the same atoms of each slab alone, for up to three pairs of endings. The values are those of the pair with the highest work of separation less the cost of its two cuts, which is the potential's less what the bare slabs gain in DFT. Band edges are those of the unstrained bulk crystals in HSE06, plus any spin–orbit shift from r²SCAN in VASP, lined up by the atoms' potentials in each slab's middle, and followed to the interface along any field there.", "check_against_measurements": {"summary": "The valence offsets were compared with published measurements on 103 pairs, whatever face was measured, and the conduction offsets on 40, many of them derived from measured gaps. They were 0.91 and 0.93 eV off (root mean square). Half of the valence offsets were within 0.38 eV, but 19 missed by over 1 eV, and the worst by 3.9 eV. Sorted afterwards, those with a face that is said to be made neutral by a partly filled plane, or with a warning of a field, did no better than predicting no change, and those with a gap of over 6 eV were about 1.2 eV off. The work and the dipole are unchecked. About a fifth of the library was added after this comparison: most of its magnets, ordered alloys and semimetals, every crystal of over 24 atoms, and those with Pr, Nd or a noble gas.", "properties": {"valence offset": {"bar": "missed, with a mean error in a change of 0.92 eV, against a bar of 0.35 and 1.76 for predicting no change", "least_change_taken_as_resolved": "0.95 eV"}, "conduction offset": {"bar": "missed, with a mean error in a change of 0.70 eV, against a bar of 0.35 and 1.42 for predicting no change", "least_change_taken_as_resolved": "0.95 eV"}}}, "warnings": ["Under this face, AlGaAs₂'s ordered cell has planes with unlike shares of Ga and Al, where a random alloy's are alike. So its bare levels and the values belong to this ordering and ending, and needn't be the alloy's.", "AlGaAs₂ is a small ordered cell, which stands for a crystal whose mixed atoms are usually disordered. Its gap and band edges may differ from a random one's by a few tenths of an eV.", "Nothing tests how far the two crystals would react in time, or whether this interface could be grown. Other faces, endings or oxygen contents can give very different values."], "caution": "Some of these results are doubtful; see the notes after them.", "substrate": {"formula": "AlGaAs2", "space_group": "P-4m2", "lattice_lengths_A": [3.996, 3.996, 5.672], "face": "(100)", "cells_in_the_ending": 1, "outer_planes_before_relaxing": "AlAs, GaAs at 2.0 Å", "on_the_relaxed_bare_face": "each element's outermost atom lies at a depth of 0.0 Å for As, 0.7 Å for Al and 2.1 Å for Ga", "hse06_gap_eV": 1.75, "r2scan_rvv10_gap_without_spin_orbit_coupling_eV": 1.46, "spin_orbit_coupling_included": true, "bare_ionisation_energy_eV": 5.41, "bare_electron_affinity_eV": 3.66}, "film": {"formula": "MgMoO4", "space_group": "C2/m", "lattice_lengths_A": [10.24, 9.211, 7.018], "face": "(110)", "cells_in_the_ending": 1, "outer_planes_before_relaxing": "O₂, Mg₂O₄ at 0.6 Å, Mo₂ at 1.0 Å, O₃ at 2.6 Å", "on_the_relaxed_bare_face": "each element's outermost atom lies at a depth of 0.0 Å for O, 0.5 Å for Mg and 0.9 Å for Mo", "note": "The lattice lengths are the unstrained crystal's, and the bare levels the strained film's.", "hse06_gap_eV": 5.12, "r2scan_rvv10_gap_without_spin_orbit_coupling_eV": 4.03, "spin_orbit_coupling_included": true, "bare_ionisation_energy_eV": 8.04, "bare_electron_affinity_eV": 2.92}, "fit": "2 cells of MgMoO₄(110) on 4 of AlGaAs₂(100), with [001] along [011], in 90.7 Å² and 240 atoms; the film is strained by +1.0% and −4.8% in the plane and +1.6% along its normal", "values": {"valence_offset_eV": -4.26, "conduction_offset_eV": -0.9, "work_of_separation_J_per_m2": 0.62, "shortest_distance_across_A": 1.81, "interface_dipole_eV": -1.64, "alignment": "staggered (type II), with the lower conduction edge in MgMoO₄ and the higher valence edge in AlGaAs₂"}, "standard_errors": {}, "definitions": {"valence_offset_eV": "The film's valence edge less the substrate's.", "conduction_offset_eV": "The film's conduction edge less the substrate's.", "work_of_separation_J_per_m2": "The energy to part the interface into two relaxed slabs, with the film still strained.", "shortest_distance_across_A": "The shortest distance between an atom of the substrate and one of the film.", "interface_dipole_eV": "How far joining raises the film's levels against the substrate's, from where a common vacuum level puts them."}, "search": ["the learned potential PET-MAD, with D3's dispersion, relaxed 32 placings of 2 pairs of endings, and has a work of separation of 0.65 J/m² for this one", "AlGaAs₂ ends, before relaxing and in one cell of its face, in AlAs, GaAs at 2.0 Å", "MgMoO₄ ends, before relaxing and in one cell of its face, in O₂, Mg₂O₄ at 0.6 Å, Mo₂ at 1.0 Å, O₃ at 2.6 Å", "AlGaAs₂'s indices are on its ordered cell's axes, and its (100) is the (110) face of its parent zincblende"], "other_endings": ["in the same DFT with AlGaAs₂ ending in GaAs, AlAs at 2.0 Å, which ranks 0.35 J/m² behind: valence offset −2.90 eV, conduction offset +0.47 eV, dipole −0.36 eV and work of separation 0.27 J/m², with a bare ionisation energy of 5.51 eV for AlGaAs₂ and O–Ga nearest across (its joined cell's furthest atom, of Ga, moved 0.66 Å)"], "bonding": "shortest distance across 1.81 Å (O–Al, the film's atom first); contacts within 1.17 times their covalent radii and 0.7 Å of both atoms' shortest: O–Al 4.4 per nm² at 1.81–1.93 Å, Mg–As 2.2 per nm² at 2.57–2.65 Å, Mo–As 2.2 per nm² at 2.64–3.17 Å", "structure": {"cell_A": [[3.996, 5.672, 0.0], [-11.988, 5.672, 0.0], [0.0, 0.0, 57.6]], "symbols": "Ga As Al As Ga As Al As Ga As Al As Ga As Al As Ga As Al As Ga As Al As Ga As Al As Ga As Al As Ga As Al As Ga As Al As Ga As Al As Ga As Al As Ga As Al As Ga As Al As Ga As Al As Ga As Al As Ga As Al As Ga As Al As Ga As Al As Ga As Al As Ga As Al As Ga As Al As Ga As Al As Ga As Al As O O Mg O O Mg O O Mo Mo O O O O Mo Mo O O Mg O O Mg O O O O Mg O O Mg O O Mo Mo O O O O Mo Mo O O Mg O O Mg O O O O Mg O O Mg O O Mo Mo O O O O Mo Mo O O Mg O O Mg O O O O Mg O O Mg O O Mo Mo O O O O Mo Mo O O Mg O O Mg O O O O Mg O O Mg O O Mo Mo O O O O Mo Mo O O Mg O O Mg O O O O Mg O O Mg O O Mo Mo O O O O Mo Mo O O Mg O O Mg O O", "substrate_atoms": 96, "positions_from_the_learned_potential_A": [[-7.99, 5.25, 7.95], [-6.0, 9.75, 7.25], [-5.99, 8.52, 9.39], [-7.99, 7.1, 9.5], [-7.99, 5.65, 11.5], [-5.99, 9.89, 11.46], [-5.99, 8.51, 13.48], [-7.99, 7.09, 13.48], [-7.99, 5.67, 15.48], [-5.99, 9.92, 15.48], [-5.99, 8.51, 17.48], [-7.99, 7.09, 17.48], [-7.99, 5.67, 19.47], [-5.99, 9.92, 19.47], [-5.99, 8.51, 21.47], [-7.99, 7.09, 21.47], [-7.99, 5.67, 23.47], [-5.99, 9.92, 23.47], [-6.01, 8.5, 25.47], [-7.99, 7.07, 25.44], [-7.98, 5.52, 27.35], [-6.06, 9.98, 27.4], [-6.02, 8.43, 29.27], [-7.97, 7.08, 29.13], [-4.0, 5.25, 7.95], [-6.0, 4.08, 7.25], [-5.99, 2.85, 9.39], [-4.0, 7.1, 9.5], [-3.99, 5.65, 11.5], [-5.99, 4.22, 11.46], [-2.0, 8.51, 13.48], [-4.0, 7.09, 13.48], [-4.0, 5.67, 15.48], [-5.99, 4.25, 15.48], [-2.0, 8.51, 17.48], [-4.0, 7.09, 17.48], [-4.0, 5.67, 19.47], [-5.99, 4.25, 19.47], [-2.0, 8.51, 21.47], [-4.0, 7.09, 21.47], [-4.0, 5.67, 23.47], [-5.99, 4.25, 23.47], [-5.98, 2.84, 25.5], [-3.99, 7.11, 25.48], [-3.97, 5.72, 27.53], [-5.93, 4.24, 27.53], [-1.88, 8.36, 29.46], [-3.98, 7.15, 29.51], [-7.99, 10.93, 7.95], [1.99, 4.08, 7.25], [2.0, 2.85, 9.39], [-0.0, 1.43, 9.5], [-7.99, 11.33, 11.5], [2.0, 4.22, 11.46], [2.0, 2.84, 13.48], [-0.0, 1.42, 13.48], [0.0, 0.0, 15.48], [2.0, 4.25, 15.48], [2.0, 2.84, 17.48], [-0.0, 1.42, 17.48], [0.0, 0.0, 19.47], [2.0, 4.25, 19.47], [2.0, 2.84, 21.47], [-0.0, 1.42, 21.47], [0.0, 0.0, 23.47], [2.0, 4.25, 23.47], [-9.97, 8.5, 25.47], [-0.01, 1.45, 25.45], [-0.02, 0.13, 27.54], [2.03, 4.29, 27.43], [-10.01, 8.43, 29.32], [0.01, 1.39, 29.6], [-0.0, 5.25, 7.95], [-2.0, 4.08, 7.25], [-2.0, 2.85, 9.39], [-0.0, 7.1, 9.5], [0.0, 5.65, 11.5], [-2.0, 4.22, 11.46], [-2.0, 2.84, 13.48], [-0.0, 7.09, 13.48], [-0.0, 5.67, 15.48], [-2.0, 4.25, 15.48], [-2.0, 2.84, 17.48], [-0.0, 7.09, 17.48], [-0.0, 5.67, 19.47], [-2.0, 4.25, 19.47], [-2.0, 2.84, 21.47], [-0.0, 7.09, 21.47], [-0.0, 5.67, 23.47], [-2.0, 4.25, 23.47], [-2.02, 2.84, 25.49], [-0.01, 7.09, 25.42], [-0.03, 5.58, 27.34], [-2.03, 4.23, 27.5], [-2.04, 2.69, 29.44], [0.02, 6.96, 29.24], [0.65, 1.7, 50.35], [0.03, 4.45, 49.98], [1.71, 3.34, 49.83], [2.45, 5.25, 50.07], [-8.01, 5.1, 49.75], [-5.22, 9.18, 49.6], [-8.67, 7.9, 49.82], [-6.81, 10.35, 49.73], [0.03, 0.3, 49.48], [-7.52, 6.72, 49.25], [1.72, 3.12, 47.85], [-0.15, 0.7, 47.79], [-5.56, 9.1, 47.64], [-7.33, 6.72, 47.52], [1.94, 3.17, 46.13], [-5.64, 9.61, 45.98], [-10.75, 5.25, 45.77], [-8.84, 7.75, 45.57], [-0.39, 0.7, 45.72], [2.38, 4.8, 45.7], [-2.06, 1.85, 45.58], [-7.28, 6.56, 45.48], [0.44, 2.58, 45.26], [-6.23, 8.24, 45.0], [-0.57, 0.68, 43.58], [-7.24, 6.34, 43.32], [0.48, 2.36, 43.1], [1.25, 4.22, 42.98], [-5.18, 9.8, 42.85], [-6.42, 8.23, 42.91], [-9.93, 6.89, 42.88], [-8.03, 9.37, 42.81], [2.82, 4.99, 42.57], [-8.71, 5.76, 42.4], [0.41, 2.14, 41.08], [2.73, 5.47, 40.9], [-6.72, 8.12, 40.87], [-8.39, 5.79, 40.69], [0.73, 2.17, 39.38], [-6.8, 8.61, 39.2], [-7.94, 9.9, 38.97], [-10.03, 6.71, 38.89], [2.44, 5.37, 38.86], [1.19, 3.8, 38.93], [-5.23, 9.38, 38.8], [-8.45, 5.56, 38.67], [-0.74, 1.59, 38.45], [-7.41, 7.25, 38.19], [2.25, 5.36, 36.77], [-8.41, 5.34, 36.51], [-0.71, 1.4, 36.35], [0.16, 3.25, 36.13], [-6.39, 8.8, 36.06], [-7.55, 7.22, 36.23], [-11.15, 5.92, 35.89], [-9.14, 8.3, 35.96], [1.75, 3.96, 35.74], [-9.9, 4.76, 35.62], [-1.27, 1.32, 34.42], [1.78, 4.35, 34.04], [-7.6, 8.27, 33.19], [-9.36, 4.73, 33.99], [-0.74, 1.19, 32.77], [-8.22, 7.86, 31.63], [-9.57, 9.06, 31.02], [-11.58, 5.56, 32.72], [1.11, 4.39, 32.19], [-0.15, 2.84, 32.38], [-6.52, 8.85, 30.93], [-5.97, 10.31, 32.11], [1.76, 6.29, 31.94], [-9.15, 6.42, 31.87], [-5.35, 4.53, 50.35], [-5.96, 7.28, 49.98], [-4.29, 6.18, 49.83], [-3.54, 8.09, 50.07], [-2.01, 2.27, 49.75], [0.78, 6.34, 49.6], [-2.67, 5.06, 49.82], [-0.82, 7.51, 49.73], [-5.96, 3.13, 49.48], [-1.52, 3.88, 49.25], [-4.27, 5.95, 47.85], [-6.14, 3.53, 47.79], [0.44, 6.27, 47.64], [-1.34, 3.89, 47.52], [-4.06, 6.0, 46.13], [0.36, 6.78, 45.98], [-4.76, 2.41, 45.77], [-2.84, 4.91, 45.57], [-6.38, 3.54, 45.72], [-3.61, 7.64, 45.7], [-8.06, 4.69, 45.58], [-1.29, 3.72, 45.48], [-5.56, 5.42, 45.26], [-0.24, 5.41, 45.0], [-6.57, 3.52, 43.58], [-1.25, 3.5, 43.32], [-5.52, 5.2, 43.1], [-4.74, 7.06, 42.98], [0.81, 6.96, 42.85], [-0.42, 5.39, 42.91], [-3.94, 4.05, 42.88], [-2.04, 6.54, 42.81], [-3.17, 7.83, 42.57], [-2.72, 2.93, 42.4], [-5.59, 4.97, 41.08], [-3.26, 8.31, 40.9], [-0.72, 5.29, 40.87], [-2.39, 2.95, 40.69], [-5.26, 5.0, 39.38], [-0.81, 5.77, 39.2], [-1.94, 7.06, 38.97], [-4.04, 3.88, 38.89], [-3.56, 8.21, 38.86], [-4.8, 6.64, 38.93], [0.76, 6.54, 38.8], [-2.46, 2.73, 38.67], [-6.73, 4.42, 38.45], [-1.41, 4.41, 38.19], [-3.74, 8.19, 36.77], [-2.42, 2.51, 36.51], [-6.64, 4.2, 36.3], [-5.9, 6.07, 36.07], [-0.26, 5.99, 35.73], [-1.54, 4.41, 36.12], [-5.11, 2.95, 36.17], [-3.16, 5.59, 35.89], [-4.32, 6.87, 35.71], [-3.85, 2.0, 35.45], [-6.36, 4.08, 34.07], [-4.39, 7.46, 34.07], [-1.9, 4.07, 34.12], [-3.94, 2.29, 33.71], [-6.53, 4.3, 32.37], [-2.1, 4.53, 32.47], [-3.49, 5.59, 32.44], [-5.5, 3.22, 31.26], [-4.7, 7.21, 32.08], [-6.35, 6.03, 32.02], [-0.68, 5.52, 32.06], [0.07, 7.42, 31.78], [-4.12, 9.32, 31.92], [-2.54, 3.29, 31.13]], "relaxed_positions_A": [[-7.99, 5.25, 7.95], [-6.0, 9.75, 7.25], [-5.99, 8.52, 9.39], [-7.99, 7.1, 9.5], [-7.99, 5.65, 11.5], [-5.99, 9.89, 11.46], [-5.99, 8.51, 13.48], [-7.99, 7.09, 13.48], [-7.99, 5.67, 15.48], [-5.99, 9.92, 15.48], [-5.99, 8.51, 17.48], [-7.99, 7.09, 17.48], [-7.99, 5.67, 19.47], [-5.99, 9.92, 19.47], [-5.99, 8.51, 21.47], [-7.99, 7.09, 21.47], [-7.99, 5.67, 23.47], [-5.99, 9.92, 23.47], [-6.0, 8.51, 25.48], [-7.99, 7.07, 25.45], [-8.0, 5.51, 27.34], [-6.07, 9.96, 27.45], [-6.0, 8.41, 29.31], [-7.97, 7.05, 29.18], [-4.0, 5.25, 7.95], [-6.0, 4.08, 7.25], [-5.99, 2.85, 9.39], [-4.0, 7.1, 9.5], [-3.99, 5.65, 11.5], [-5.99, 4.22, 11.46], [-2.0, 8.51, 13.48], [-4.0, 7.09, 13.48], [-4.0, 5.67, 15.48], [-5.99, 4.25, 15.48], [-2.0, 8.51, 17.48], [-4.0, 7.09, 17.48], [-4.0, 5.67, 19.47], [-5.99, 4.25, 19.47], [-2.0, 8.51, 21.47], [-4.0, 7.09, 21.47], [-4.0, 5.67, 23.47], [-5.99, 4.25, 23.47], [-5.98, 2.84, 25.5], [-3.99, 7.1, 25.49], [-3.97, 5.71, 27.51], [-5.94, 4.25, 27.54], [-1.89, 8.35, 29.43], [-3.97, 7.11, 29.53], [-7.99, 10.93, 7.95], [1.99, 4.08, 7.25], [2.0, 2.85, 9.39], [-0.0, 1.43, 9.5], [-7.99, 11.33, 11.5], [2.0, 4.22, 11.46], [2.0, 2.84, 13.48], [0.0, 1.42, 13.48], [0.0, 0.0, 15.48], [2.0, 4.25, 15.48], [2.0, 2.84, 17.48], [0.0, 1.42, 17.48], [0.0, 0.0, 19.47], [2.0, 4.25, 19.47], [2.0, 2.84, 21.47], [0.0, 1.42, 21.47], [0.0, 0.0, 23.47], [2.0, 4.25, 23.47], [-9.97, 8.5, 25.47], [-0.0, 1.44, 25.47], [-0.02, 0.13, 27.55], [2.04, 4.28, 27.45], [-10.02, 8.44, 29.37], [0.0, 1.38, 29.66], [-0.0, 5.25, 7.95], [-2.0, 4.08, 7.25], [-2.0, 2.85, 9.39], [-0.0, 7.1, 9.5], [0.0, 5.65, 11.5], [-2.0, 4.22, 11.46], [-2.0, 2.84, 13.48], [0.0, 7.09, 13.48], [0.0, 5.67, 15.48], [-2.0, 4.25, 15.48], [-2.0, 2.84, 17.48], [0.0, 7.09, 17.48], [0.0, 5.67, 19.47], [-2.0, 4.25, 19.47], [-2.0, 2.84, 21.47], [0.0, 7.09, 21.47], [0.0, 5.67, 23.47], [-2.0, 4.25, 23.47], [-2.01, 2.84, 25.49], [-0.0, 7.09, 25.42], [-0.01, 5.57, 27.32], [-2.02, 4.23, 27.51], [-2.05, 2.69, 29.44], [0.02, 6.93, 29.25], [0.66, 1.73, 50.31], [0.04, 4.48, 49.94], [1.72, 3.37, 49.79], [2.46, 5.29, 50.03], [-7.99, 5.14, 49.72], [-5.2, 9.21, 49.56], [-8.65, 7.93, 49.78], [-6.8, 10.38, 49.7], [0.04, 0.33, 49.45], [-7.5, 6.75, 49.22], [1.74, 3.15, 47.81], [-0.13, 0.73, 47.75], [-5.54, 9.13, 47.61], [-7.32, 6.75, 47.48], [1.95, 3.2, 46.09], [-5.62, 9.65, 45.95], [-10.74, 5.28, 45.73], [-8.83, 7.78, 45.53], [-0.37, 0.73, 45.68], [2.39, 4.83, 45.66], [-2.05, 1.88, 45.55], [-7.27, 6.59, 45.44], [0.45, 2.61, 45.22], [-6.22, 8.27, 44.97], [-0.56, 0.71, 43.54], [-7.23, 6.37, 43.29], [0.49, 2.4, 43.07], [1.26, 4.25, 42.94], [-5.17, 9.83, 42.81], [-6.4, 8.26, 42.87], [-9.92, 6.92, 42.85], [-8.02, 9.4, 42.77], [2.83, 5.02, 42.53], [-8.7, 5.79, 42.36], [0.42, 2.17, 41.05], [2.75, 5.51, 40.86], [-6.7, 8.15, 40.84], [-8.38, 5.82, 40.65], [0.74, 2.2, 39.34], [-6.79, 8.64, 39.16], [-7.92, 9.93, 38.93], [-10.02, 6.74, 38.85], [2.45, 5.4, 38.83], [1.21, 3.83, 38.89], [-5.22, 9.41, 38.76], [-8.44, 5.59, 38.63], [-0.72, 1.62, 38.41], [-7.39, 7.28, 38.16], [2.26, 5.39, 36.73], [-8.4, 5.37, 36.47], [-0.73, 1.43, 36.26], [0.15, 3.28, 36.12], [-6.39, 8.87, 36.08], [-7.53, 7.27, 36.15], [-11.13, 6.0, 35.87], [-9.15, 8.33, 35.96], [1.75, 3.98, 35.72], [-9.9, 4.81, 35.59], [-1.35, 1.33, 34.38], [1.76, 4.36, 34.03], [-7.62, 8.16, 33.27], [-9.39, 4.75, 33.95], [-0.76, 1.17, 32.73], [-8.22, 7.91, 31.66], [-9.55, 9.13, 31.04], [-11.65, 5.5, 32.73], [1.06, 4.42, 32.15], [-0.13, 2.83, 32.41], [-6.48, 8.81, 31.01], [-5.97, 10.4, 32.04], [1.72, 6.32, 31.94], [-9.25, 6.51, 31.85], [-5.33, 4.57, 50.31], [-5.95, 7.32, 49.94], [-4.27, 6.21, 49.79], [-3.53, 8.12, 50.03], [-2.0, 2.3, 49.72], [0.79, 6.37, 49.56], [-2.66, 5.09, 49.78], [-0.8, 7.54, 49.7], [-5.95, 3.17, 49.45], [-1.51, 3.92, 49.22], [-4.26, 5.98, 47.81], [-6.13, 3.56, 47.75], [0.45, 6.3, 47.61], [-1.33, 3.92, 47.48], [-4.04, 6.03, 46.09], [0.37, 6.81, 45.95], [-4.74, 2.44, 45.73], [-2.83, 4.94, 45.53], [-6.37, 3.57, 45.68], [-3.6, 7.67, 45.66], [-8.04, 4.72, 45.55], [-1.27, 3.75, 45.44], [-5.54, 5.45, 45.22], [-0.23, 5.44, 44.97], [-6.55, 3.55, 43.54], [-1.23, 3.53, 43.29], [-5.5, 5.23, 43.07], [-4.73, 7.09, 42.94], [0.83, 7.0, 42.81], [-0.41, 5.42, 42.87], [-3.92, 4.08, 42.85], [-2.02, 6.57, 42.77], [-3.16, 7.86, 42.53], [-2.7, 2.96, 42.36], [-5.57, 5.0, 41.05], [-3.25, 8.34, 40.86], [-0.71, 5.32, 40.84], [-2.38, 2.98, 40.65], [-5.25, 5.03, 39.34], [-0.79, 5.8, 39.16], [-1.93, 7.09, 38.93], [-4.03, 3.91, 38.85], [-3.54, 8.24, 38.83], [-4.79, 6.67, 38.89], [0.77, 6.57, 38.76], [-2.45, 2.76, 38.63], [-6.72, 4.45, 38.41], [-1.4, 4.44, 38.16], [-3.73, 8.22, 36.73], [-2.41, 2.54, 36.47], [-6.62, 4.21, 36.17], [-5.89, 6.11, 36.04], [-0.26, 6.01, 35.73], [-1.54, 4.43, 36.05], [-5.08, 2.97, 36.18], [-3.13, 5.64, 35.84], [-4.3, 6.9, 35.67], [-3.84, 2.01, 35.42], [-6.38, 4.08, 34.08], [-4.38, 7.53, 34.04], [-1.97, 4.01, 34.11], [-4.03, 2.29, 33.69], [-6.51, 4.3, 32.36], [-2.18, 4.57, 32.47], [-3.58, 5.58, 32.49], [-5.5, 3.21, 31.25], [-4.77, 7.28, 32.05], [-6.36, 6.01, 31.99], [-0.76, 5.56, 32.11], [0.03, 7.44, 31.77], [-4.11, 9.4, 31.89], [-2.55, 3.32, 31.15]], "largest_force_eV_per_A": 0.034}, "notes_on_the_results": {"warnings": ["The joined cell has rearranged, moving an atom of O in MgMoO₄ by 1.3 Å, and another search could end elsewhere."]}, "run_times": ["structure search with the learned potential PET-MAD and D3 (240 atoms): 602 s on 16 vCPUs (Intel Xeon).", "r²SCAN+rVV10 potentials and edges of a bulk crystal in our DFT code, 2 runs (4 to 24 atoms): 7 to 17 s each on 16 vCPUs (Intel Xeon).", "HSE06 band edges of a bulk crystal in our DFT code (4 atoms): 9 s on 16 vCPUs (AMD EPYC).", "HSE06 band edges of a bulk crystal in our DFT code (24 atoms): 19 s on 60 vCPUs (AMD EPYC).", "r²SCAN+rVV10 relaxation of a slab in our DFT code, 5 runs (96 to 240 atoms): 38 to 1,157 s each on 16 vCPUs (AMD EPYC, Intel Xeon).", "r²SCAN+rVV10 single point of a slab in our DFT code, 5 runs (96 to 240 atoms): 64 to 393 s each on 16 vCPUs (AMD EPYC)."]}